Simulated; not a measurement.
{"series": "On CuCl(110), one Cu atom takes one SMe₂ after another", "what_changes": "their number", "about": "These values are gathered from the members' own records, and the series may have further members that aren't given here. A pair of members is compared in the methods that have both. The methods disagree on it if two put it in opposite orders, each by more than any stated margin, and it's otherwise too close to tell if one is within that margin. Signs are counted likewise. A percentage is null where the mean size is within the margin. Agreement between methods doesn't show that they're right.", "quantities": [{"quantity": "the energy to take up the last ligand, in eV"}, {"quantity": "the energy for the atom to leave with its ligands, in eV"}, {"quantity": "the energy of the whole removal from this site, in eV"}, {"quantity": "the energy of the whole removal from the bulk crystal, in eV", "methods_and_checks": ["A model of a step in thermal atomic layer etching. Materials and reagents are varied systematically, so this pair needn't be a known or workable etch. Each value is the energy of its equation's right side less the left, so a large positive one is a very unfavourable step. What isn't in square brackets is a gas. Each gas is the one written molecule, though some would condense or form dimers, as those of Al and Ga do strongly. Plane-wave PAW DFT, with no zero-point terms. Learned potentials proposed the structures, r²SCAN+rVV10 converged them, and any other method is a single point on those. RPBE has no dispersion term, so can put a state that dispersion binds, as it does a large adsorbed molecule, far too high. This sort of step hasn't been checked against measurements on surfaces. With two or more ligands on the atom, one search alone can miss a far lower form. "], "agreement": {"margin": 0.03, "all methods but RPBE": {"on_each_pair's_order": {"agree": 1, "disagree": 0}}, "all methods": {"on_each_pair's_order": {"agree": 1, "disagree": 0}}, "HSE06-D3(BJ) against r²SCAN+rVV10": {"on_each_pair's_order": {"agree": 1, "disagree": 0}, "mean_difference": 0.27, "mean_absolute_difference_as_percent_of_the_mean_size": 81.8}, "rev-vdW-DF2 against r²SCAN+rVV10": {"on_each_pair's_order": {"agree": 1, "disagree": 0}, "mean_difference": -0.145, "mean_absolute_difference_as_percent_of_the_mean_size": 43.9}, "ωB97M-V against r²SCAN+rVV10": {"on_each_pair's_order": {"agree": 1, "disagree": 0}, "mean_difference": 0.16, "mean_absolute_difference_as_percent_of_the_mean_size": 48.5}, "RPBE against r²SCAN+rVV10": {"on_each_pair's_order": {"agree": 1, "disagree": 0}, "mean_difference": -0.565, "mean_absolute_difference_as_percent_of_the_mean_size": 171.2}}}]}